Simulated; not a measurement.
{"reaction": "MoOF4 + Si2Cl6 → MoO(SiCl3)F3 + SiCl3F", "what": "Silylation in the gas: F on Mo changes places with SiCl3 on the Si of Si2Cl6.", "about": "One reaction of two uncharged molecules in the gas. The first is a precursor for atomic layer or chemical vapour deposition, a fragment of one or the product of its earlier exchanges, and the other a co-reactant, etchant, by-product or radical that it may meet. Such reactions run where doses overlap, and are only analogues of those on a surface. The reaction was listed by rule, so the same pair may react faster in another way, and its molecules may never have been made. Each is taken as a monomer, though some, such as BH3 and many of Al's, dimerise. Formulas show which atoms are joined, and no multiple bonds.", "method": {"program": "PySCF 2.15.1, in Gaussian basis sets with density fitting. Elements beyond Kr have scalar-relativistic core potentials, and lighter ones no relativity.", "search": "The learned potential OrbMol-v2 searched each molecule's shapes, conformers and spins. It sought the path from random guesses with the bonds half made, and by drawing the free molecules together, and followed each saddle down on both sides. Isomers of one complex are taken to interconvert freely.", "structures": "The lowest few forms of each molecule and the lowest path's saddles were relaxed in ωB97X-D3(BJ), in def2-TZVP with def2-SVP on C and H. So were that path's intermediates, and the reactants' complex and the deepest one where the potential binds them by over 34 kJ/mol, in one whole spin. That functional also gave the harmonic vibrations (by finite differences), the dipoles, the Mayer bond orders and the Hirshfeld charges, whose free atoms are spherical, spin-restricted Hartree–Fock ones.", "energies": "Single points on those structures in def2-TZVPD, with no counterpoise correction. ωB97M-V is the main method, and each molecule has the spin that is lowest in it. Open shells are unrestricted, and so is a singlet saddle, pair's complex or molecule with a partly filled d shell, where ωB97X-D3(BJ) finds that lower. Those states were tested for stability only in that functional, from which the others start. The d⁰ molecules of Cr, Ru and Os were tested too, unless a doubt says otherwise, but are taken as open shells only where all four functionals prefer that by 8 kJ/mol or more, since exact exchange favours it. Other singlet molecules are restricted and untested. r²SCAN has no exact exchange, and usually puts barriers too low. Spin–orbit coupling is left out, but for the levels of free O, OH and halogen atoms, which are from separate first-order PBE0 runs in our DFT code.", "CCSD(T)": "On restricted Hartree–Fock orbitals with a frozen core, in def2-TZVPP, plus MP2's change on going to def2-QZVPP. It isn't extrapolated to a complete basis. Transition metals' outer s and p shells, and the d shells of Ga to Br and In to I, are correlated in these valence bases with no counterpoise correction, which overbinds their saddles and complexes (by up to 26 kJ/mol, or 39%, in a few tests in MP2).", "thermal_terms": "Ideal gases at 1 bar, of rigid rotors with unscaled harmonic vibrations, each in one conformer. The entropy of modes under about 100 cm⁻¹ is damped by Grimme's formula. All the methods share these terms.", "rates": "Transition-state theory from the free reactants over each saddle, with Eckart's tunnelling. That is in series with their meeting, as hard spheres 5 Å across, and with the products' parting, by detailed balance with such a meeting (or for a single product, with its falling apart at kT/h). They're forward rates, in the limit of high pressure, with any complex in a steady state. An error of 10 kJ/mol changes one eightfold at 300 °C. The shared entropies' error can be tenfold too, and isn't in the spread."}, "known_errors": ["Against measurements on small molecules, ωB97M-V missed three of our five marks. Its reaction enthalpies are off by 7 kJ/mol on average (8%) in 27 cases with no transition metal, which passed, and by 20 (24%) in 14 with one, which missed. Its 16 rates of abstraction are off threefold on average, which passed. Its 12 other rates are off twentyfold, and their changes between like cases by 106%, which missed. The worst are its only two of transition metals: Ti(NMe2)4 with NH3 is ten million times too slow, for no known reason, and Fe(CO)4 with H2, which changes spin, 20,000 times too fast. Its 20 activation energies are off by 7 kJ/mol (42%), which missed. In that order CCSD(T), which lacks that Ti case, is off by 6%, 16%, elevenfold, eightfold and 21%. Four more cases have no calculated rate. Nearly all the rates are of silanes and germanes, and none is of Mo, W, Ru, Rh or Ir, nor of an exchange between centres, a silylation, an addition to an oxo or a transfer of O.", "In 47 random cases with a rate, most of them small, a separate search from other random starts gave one over ten times higher in 1 (2%), by 300,000 times, and over ten times lower in 2.", "DFT refines only the potential's lowest saddle for a stage, unless that fails. "], "molecules": {"MoOF4": {"spin": "singlet", "reacting_bonds": ["Mo–F 1.84 Å, order 0.90"], "charges_e": ["Mo +1.13"], "dipole_D": 0.24, "symmetry_number": 4}, "Si2Cl6": {"spin": "singlet", "reacting_bonds": ["Si–Si 2.31 Å, order 0.90"], "charges_e": ["Si +0.24"], "dipole_D": 0.0, "symmetry_number": 6}, "MoO(SiCl3)F3": {"spin": "singlet", "reacting_bonds": ["Mo–Si 2.54 Å, order 0.88"], "charges_e": ["Mo +0.92"], "dipole_D": 0.44, "symmetry_number": 1}, "SiCl3F": {"spin": "singlet", "reacting_bonds": ["Si–F 1.58 Å, order 1.18"], "charges_e": ["Si +0.42"], "dipole_D": 0.54, "symmetry_number": 3}}, "reaction_enthalpy_at_298_K_kJ_mol": {"ωB97M-V": -54.3, "PW6B95-D3(BJ)": -47.9, "PBE0-D3(BJ)": -36.1, "r²SCAN-D4": -29.3, "CCSD(T)": -55.1, "range": "25.8 kJ/mol, 58% of their mean size", "signs": "agree"}, "of_which_zero_point_kJ_mol": 0.4, "reaction_entropy_at_298_K_J_mol_K": 18.2, "ωB97M-V_reaction_free_energy_at_1_bar_kJ_mol": {"100 °C": -61.3, "200 °C": -63.6, "300 °C": -65.9, "400 °C": -68.2}, "paths": [{"whole_spin": "singlet", "tries": 240, "path": "The lowest found. A lower one may exist.", "stages": [{"saddle_between": "the reactants' complex and the products' complex, by descents in DFT", "imaginary_mode_cm-1": "135i", "enthalpy_over_the_free_reactants_at_298_K_kJ_mol": {"ωB97M-V": 145.7, "PW6B95-D3(BJ)": 128.7, "PBE0-D3(BJ)": 146.4, "r²SCAN-D4": 141.0, "range": "17.7 kJ/mol, 13% of their mean size", "signs": "agree"}, "of_which_zero_point_kJ_mol": 3.3, "entropy_at_298_K_J_mol_K": -189.8, "parting": ["Mo–F 2.21 Å, order 0.26", "Si–Si 2.63 Å, order 0.56"], "forming": ["Mo–Si 3.13 Å, order 0.27", "Si–F 1.69 Å, order 0.76"], "other_bonds_between_the_two": ["Mo–Cl 2.73 Å, order 0.45"], "charge_on_the_first_reactants_atoms_e": 0.16, "structure_Å": "Mo 0.00 0.00 0.00; F 0.81 -1.23 1.06; F -1.44 1.04 -0.38; F 1.30 1.26 -0.07; F -1.56 -1.57 -0.06; O 0.30 -0.64 -1.47; Cl -4.18 -1.70 1.89; Si -2.27 -2.20 1.34; Cl -2.72 -3.96 0.33; Cl -1.02 -2.95 2.76; Si -1.94 0.16 2.45; Cl -0.13 1.29 2.40; Cl -3.33 1.59 1.99; Cl -2.15 -0.21 4.44"}]}], "rates": {"°C": [100, 200, 300, 400], "log10_rate_constant_cm3_per_molecule_and_s": {"ωB97M-V": [-36.7, -32.2, -29.2, -27.1], "PW6B95-D3(BJ)": [-34.3, -30.3, -27.7, -25.8], "PBE0-D3(BJ)": [-36.8, -32.3, -29.3, -27.1], "r²SCAN-D4": [-36.1, -31.7, -28.8, -26.7], "range": [2.5, 2.0, 1.6, 1.3]}, "ωB97M-V_log10_chance_per_collision": [-27.0, -22.6, -19.6, -17.5], "ωB97M-V_limited_at_300_°C_by": "a saddle", "ωB97M-V_tunnelling_factor_at_the_highest_saddle": [1.0, 1.0, 1.0, 1.0]}, "run_times": ["search over shapes, conformers and spins, with the learned potential OrbMol-v2, 4 runs (5 to 9 atoms): 20 to 24 s each on 4 vCPUs (AMD EPYC, Intel Xeon).", "ωB97X-D3(BJ) relaxations and vibrations, and single points in four functionals, in PySCF, 3 runs (5 to 8 atoms): 98 to 576 s each on 8 vCPUs (AMD EPYC).", "ωB97X-D3(BJ) relaxations and vibrations, and single points in four functionals, in PySCF (9 atoms): 601 s on 16 vCPUs (AMD EPYC).", "search for a reaction's path, with the learned potential OrbMol-v2, 2 runs (14 atoms): 412 to 449 s each on 16 vCPUs (AMD EPYC, Intel Xeon).", "ωB97X-D3(BJ) saddle search and vibrations, and single points in four functionals, in PySCF (14 atoms): 9,532 s on 32 vCPUs (Intel Xeon).", "CCSD(T) in a triple-zeta basis, and MP2 in that and a quadruple-zeta one, in PySCF, 2 runs (5 to 6 atoms): 212 to 485 s each on 8 vCPUs (AMD EPYC).", "CCSD(T) in a triple-zeta basis, and MP2 in that and a quadruple-zeta one, in PySCF, 2 runs (8 to 9 atoms): 1,452 to 2,533 s each on 16 vCPUs (AMD EPYC)."]}